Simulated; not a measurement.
{"material": "C2/m ZnV₂O₆(001) on P3₂21 SiO₂(01-11)", "family": "junctions of semiconductors and insulators", "design": {"substrate": "SiO2", "film": "ZnV2O6", "fit": 1}, "method": "One abrupt interface between two stoichiometric slabs in vacuum, at 0 K, with the film strained to the substrate. Indices are on the axes of each space group's standard setting. Each crystal was relaxed beforehand in r²SCAN+rVV10 in VASP. The learned potential PET-MAD ranked its faces and endings, and with D3 chose the arrangement, and but for magnetic metals and some other magnets set the film's thinning and inner displacements and each slab's far face, which DFT holds as they are. r²SCAN+rVV10 in our DFT code (PAW, 480 eV, dipole correction) relaxed up to 6 Å on each side of the interface, and the same atoms of each slab alone, for up to three pairs of endings. The values are those of the pair with the highest work of separation less the cost of its two cuts, which is the potential's less what the bare slabs gain in DFT. That pair's bare substrate is then looked up in a table, made once beforehand, of the slabs that this library's calculations relaxed for the same cut of that face. The lowest in the same cell and on the same k-mesh is taken, unless one on another mesh, or in a smaller cell that tiles this one, is clearly lower. Any with more paired anions is passed over. The table's slab is run as it stands, in this cell and on this k-mesh, and here it's 1.14 J/m² lower than the search's own. So the work of separation, the substrate's bare levels and the dipole are that slab's. The bare film is the search's own, and may not be its lowest. The field that carries the joined cell's band edges to the interface is still fitted with the search's own slab. Band edges are those of the unstrained bulk crystals in HSE06, plus any spin–orbit shift, lined up by the atoms' potentials in each slab's middle, and followed to the interface along any field there. The spin–orbit shifts of ZnV₂O₆ are from r²SCAN in VASP.", "check_against_measurements": {"summary": "The valence offsets were compared with published measurements on 103 pairs, whatever face was measured, and the conduction offsets on 40, many of them derived from measured gaps. They were 0.91 and 0.93 eV off (root mean square). Half of the valence offsets were within 0.38 eV, but 19 missed by over 1 eV, and the worst by 3.9 eV. Sorted afterwards, those with a face that is said to be made neutral by a partly filled plane, or with a warning of a field, did no better than predicting no change, and those with a gap of over 6 eV were about 1.2 eV off. The work and the dipole are unchecked. About a fifth of the library was added after this comparison: most of its magnets, ordered alloys and semimetals, every crystal of over 24 atoms, and those with Pr, Nd or a noble gas.", "properties": {"valence offset": {"bar": "missed, with a mean error in a change of 0.92 eV, against a bar of 0.35 and 1.76 for predicting no change", "least_change_taken_as_resolved": "0.95 eV"}, "conduction offset": {"bar": "missed, with a mean error in a change of 0.70 eV, against a bar of 0.35 and 1.42 for predicting no change", "least_change_taken_as_resolved": "0.95 eV"}}}, "known_limit": "Our DFT code often warns that a k-mesh, which is shifted off Γ, lacks the crystal's symmetry. For 107 bulk crystals with that warning, the HSE06 gaps were within 0.1 eV of VASP's. Its effect on the slabs is untested.", "warnings": ["Nothing tests how far the two crystals would react in time, or whether this interface could be grown. Other faces, endings or oxygen contents can give very different values."], "caution": "Some of these results are doubtful; see the notes after them.", "substrate": {"formula": "SiO2", "space_group": "P3_221", "lattice_lengths_A": [4.874, 4.874, 5.383], "face": "(01-11)", "cells_in_the_ending": 1, "outer_planes_before_relaxing": "O, SiO at 0.9 Å, SiO₂ at 1.3 Å, SiO at 1.7 Å", "on_the_relaxed_bare_face": "each element's outermost atom lies at a depth of 0.0 Å for O and 0.9 Å for Si", "hse06_gap_eV": 7.86, "r2scan_rvv10_gap_without_spin_orbit_coupling_eV": 6.59, "spin_orbit_coupling_included": false, "bare_ionisation_energy_eV": 9.22, "bare_electron_affinity_eV": 1.36}, "film": {"formula": "ZnV2O6", "space_group": "C2/m", "lattice_lengths_A": [9.21, 3.495, 6.505], "face": "(001)", "cells_in_the_ending": 1, "outer_planes_before_relaxing": "O, V at 0.5 Å, O at 0.9 Å, O at 2.0 Å", "on_the_relaxed_bare_face": "each element's outermost atom lies at a depth of 0.0 Å for O, 0.6 Å for V and 2.7 Å for Zn", "note": "The lattice lengths are the unstrained crystal's, and the bare levels the strained film's.", "hse06_gap_eV": 3.56, "r2scan_rvv10_gap_without_spin_orbit_coupling_eV": 2.41, "spin_orbit_coupling_included": true, "bare_ionisation_energy_eV": 7.42, "bare_electron_affinity_eV": 3.86}, "fit": "2 cells of ZnV₂O₆(001) on 1 of SiO₂(01-11), with [110] along [2-1-10], in 33.3 Å² and 126 atoms; the film is strained by +4.7% and −1.0% in the plane and −2.2% along its normal", "values": {"valence_offset_eV": 1.09, "conduction_offset_eV": -3.22, "work_of_separation_J_per_m2": 1.94, "shortest_distance_across_A": 1.62, "interface_dipole_eV": -0.72, "alignment": "straddling (type I), with the lower conduction edge in ZnV₂O₆ and the higher valence edge in ZnV₂O₆"}, "standard_errors": {"valence_offset_eV": 0.15, "conduction_offset_eV": 0.15, "interface_dipole_eV": 0.15}, "definitions": {"valence_offset_eV": "The film's valence edge less the substrate's.", "conduction_offset_eV": "The film's conduction edge less the substrate's.", "work_of_separation_J_per_m2": "The energy to part the interface into two relaxed slabs, with the film still strained.", "shortest_distance_across_A": "The shortest distance between an atom of the substrate and one of the film.", "interface_dipole_eV": "How far joining raises the film's levels against the substrate's, from where a common vacuum level puts them.", "standard_errors": "Rough allowances for tied endings, a field in a slab, charge in r²SCAN's bands or a semimetal's gap on the k-mesh. They aren't statistical, and leave out the method's own error."}, "search": ["the learned potential PET-MAD, with D3's dispersion, relaxed 32 placings, and has a work of separation of 2.95 J/m² for this one, against its own bare slabs", "SiO₂ ends, before relaxing and in one cell of its face, in O, SiO at 0.9 Å, SiO₂ at 1.3 Å, SiO at 1.7 Å", "ZnV₂O₆ ends, before relaxing and in one cell of its face, in O, V at 0.5 Å, O at 0.9 Å, O at 2.0 Å"], "other_endings": [], "bonding": "shortest distance across 1.62 Å (O–Si, the film's atom first); contacts within 1.17 times their covalent radii and 0.7 Å of both atoms' shortest: O–Si 3.0 per nm² at 1.62 Å, V–O 3.0 per nm² at 1.80 Å", "structure": {"cell_A": [[4.874, 0.0, 0.0], [2.437, 6.84, 0.0], [0.0, 0.0, 57.6]], "symbols": "O Si O O Si O O Si O O Si O O Si O O Si O O Si O O Si O O Si O O Si O O Si O O Si O O Si O O Si O O Si O O Si O O Si O O Si O O V O O Zn O O V O O V O O Zn O O V O O V O O Zn O O V O O V O O Zn O O V O O V O O Zn O O V O O V O O Zn O O V O O V O O Zn O O V O O V O O Zn O O V O", "substrate_atoms": 54, "positions_from_the_learned_potential_A": [[3.54, 5.48, 7.13], [3.81, 0.56, 9.1], [1.81, 3.47, 7.93], [4.76, 1.62, 8.39], [2.73, 4.82, 8.24], [2.3, 0.99, 8.94], [6.52, 5.86, 9.03], [1.31, 2.27, 8.81], [3.58, 4.31, 9.6], [1.1, 2.71, 10.37], [3.59, 4.7, 11.13], [4.15, 0.84, 11.04], [4.59, 5.97, 11.41], [5.05, 2.24, 11.56], [2.18, 5.14, 11.76], [4.02, 3.39, 11.99], [6.03, 6.33, 11.98], [1.11, 1.92, 12.82], [5.98, 6.65, 13.56], [1.13, 2.18, 14.41], [4.11, 5.11, 14.56], [2.09, 3.44, 14.74], [5.05, 6.4, 14.85], [4.53, 2.52, 14.97], [1.67, 0.85, 15.14], [3.57, 3.78, 15.29], [5.98, 6.16, 16.14], [3.54, 4.04, 16.88], [6.01, 6.42, 17.74], [1.67, 2.51, 17.88], [4.53, 0.84, 18.06], [2.61, 3.8, 18.17], [4.53, 6.76, 18.29], [6.55, 5.08, 18.46], [1.13, 1.18, 18.61], [3.54, 3.55, 19.46], [1.11, 1.44, 20.2], [3.56, 3.83, 21.06], [6.52, 6.77, 21.16], [4.51, 5.09, 21.37], [5.03, 1.2, 21.49], [2.08, 4.17, 21.57], [4.12, 2.5, 21.78], [6.0, 5.43, 21.9], [1.05, 0.91, 22.8], [6.0, 5.72, 23.48], [1.28, 1.33, 24.35], [4.23, 4.32, 24.84], [2.32, 2.57, 24.37], [5.24, 5.58, 24.89], [4.76, 1.75, 25.06], [1.92, 0.08, 25.16], [3.63, 2.9, 25.27], [6.38, 5.4, 26.02], [2.57, 6.19, 50.47], [3.41, 4.45, 49.89], [4.86, 5.02, 49.4], [2.52, 4.17, 48.51], [5.74, 5.66, 47.8], [5.22, 3.19, 47.13], [6.6, 5.73, 46.09], [3.27, 6.35, 45.69], [4.09, 4.72, 45.23], [5.98, 3.48, 44.41], [5.6, 5.29, 43.97], [2.25, 5.95, 43.57], [4.89, 4.96, 42.51], [3.16, 6.29, 41.89], [2.65, 4.17, 41.27], [5.28, 3.18, 40.21], [1.93, 3.84, 39.81], [6.43, 5.66, 39.37], [3.45, 4.41, 38.55], [3.07, 6.23, 38.11], [5.81, 3.47, 37.71], [2.36, 5.9, 36.65], [1.84, 3.8, 36.03], [4.99, 5.11, 35.41], [2.75, 4.12, 34.35], [4.27, 4.78, 33.94], [5.12, 3.18, 33.5], [5.8, 5.36, 32.73], [1.76, 3.74, 32.27], [3.26, 4.39, 31.83], [5.8, 3.55, 30.84], [4.1, 4.69, 30.03], [2.95, 5.49, 28.64], [5.35, 4.57, 28.46], [6.42, 5.61, 27.8], [3.12, 2.92, 26.81], [3.79, 2.77, 50.47], [4.63, 1.03, 49.89], [1.2, 1.6, 49.4], [3.74, 0.75, 48.51], [2.08, 2.24, 47.8], [4.0, 6.61, 47.13], [2.94, 2.31, 46.09], [4.49, 2.93, 45.69], [5.31, 1.3, 45.23], [2.32, 0.06, 44.41], [1.95, 1.87, 43.97], [3.47, 2.53, 43.57], [1.24, 1.54, 42.51], [4.37, 2.87, 41.89], [3.86, 0.75, 41.27], [4.06, 6.6, 40.21], [3.15, 0.42, 39.81], [2.78, 2.24, 39.37], [4.66, 0.99, 38.55], [4.29, 2.81, 38.11], [2.16, 0.05, 37.71], [3.58, 2.48, 36.65], [3.06, 0.38, 36.03], [1.33, 1.69, 35.41], [3.97, 0.7, 34.35], [0.62, 1.36, 33.94], [3.9, 6.6, 33.5], [2.09, 1.91, 32.6], [2.93, 0.25, 32.18], [4.46, 0.89, 31.78], [4.66, 6.7, 30.76], [5.15, 1.74, 30.23], [3.46, 2.69, 29.61], [1.13, 1.75, 28.54], [2.75, 1.98, 28.26], [3.44, 0.43, 28.08]], "relaxed_positions_A": [[3.54, 5.48, 7.13], [3.81, 0.56, 9.1], [1.81, 3.47, 7.93], [4.76, 1.62, 8.39], [2.73, 4.82, 8.24], [2.3, 0.99, 8.94], [6.52, 5.86, 9.03], [1.31, 2.27, 8.81], [3.58, 4.31, 9.6], [1.1, 2.71, 10.37], [3.59, 4.7, 11.13], [4.15, 0.84, 11.04], [4.59, 5.97, 11.41], [5.05, 2.24, 11.56], [2.18, 5.14, 11.76], [4.02, 3.39, 11.99], [6.03, 6.33, 11.98], [1.11, 1.92, 12.82], [5.98, 6.65, 13.56], [1.13, 2.18, 14.41], [4.11, 5.11, 14.56], [2.09, 3.44, 14.74], [5.05, 6.4, 14.85], [4.53, 2.52, 14.97], [1.67, 0.85, 15.14], [3.57, 3.78, 15.29], [5.98, 6.16, 16.14], [3.54, 4.04, 16.88], [6.01, 6.42, 17.74], [1.67, 2.51, 17.88], [4.53, 0.84, 18.06], [2.61, 3.8, 18.17], [4.53, 6.76, 18.29], [6.55, 5.08, 18.46], [1.13, 1.18, 18.61], [3.54, 3.55, 19.46], [1.11, 1.44, 20.2], [3.56, 3.83, 21.06], [6.52, 6.77, 21.15], [4.51, 5.1, 21.36], [5.03, 1.2, 21.49], [2.07, 4.17, 21.57], [4.12, 2.5, 21.78], [5.99, 5.44, 21.9], [1.05, 0.91, 22.8], [5.99, 5.72, 23.48], [1.28, 1.33, 24.35], [4.23, 4.32, 24.83], [2.32, 2.56, 24.36], [5.24, 5.58, 24.9], [4.76, 1.75, 25.05], [1.91, 0.08, 25.15], [3.63, 2.9, 25.27], [6.39, 5.41, 26.02], [2.57, 6.19, 50.47], [3.4, 4.44, 49.89], [4.85, 5.02, 49.4], [2.51, 4.16, 48.51], [5.73, 5.65, 47.8], [5.22, 3.18, 47.13], [6.59, 5.73, 46.09], [3.26, 6.34, 45.69], [4.09, 4.72, 45.23], [5.97, 3.47, 44.41], [5.6, 5.28, 43.97], [2.25, 5.95, 43.57], [4.88, 4.96, 42.51], [3.15, 6.28, 41.89], [2.64, 4.16, 41.27], [5.27, 3.18, 40.21], [1.93, 3.84, 39.81], [6.43, 5.65, 39.37], [3.44, 4.41, 38.55], [3.06, 6.22, 38.11], [5.81, 3.46, 37.71], [2.35, 5.89, 36.65], [1.83, 3.8, 36.03], [4.98, 5.1, 35.41], [2.74, 4.12, 34.34], [4.27, 4.78, 33.94], [5.11, 3.17, 33.5], [5.8, 5.36, 32.74], [1.77, 3.73, 32.27], [3.26, 4.38, 31.83], [5.8, 3.56, 30.85], [4.12, 4.72, 30.05], [2.97, 5.48, 28.64], [5.36, 4.58, 28.46], [6.43, 5.61, 27.8], [3.12, 2.92, 26.81], [3.78, 2.77, 50.47], [4.62, 1.02, 49.89], [1.2, 1.6, 49.4], [3.73, 0.74, 48.51], [2.08, 2.23, 47.8], [4.0, 6.6, 47.13], [2.94, 2.31, 46.09], [4.48, 2.92, 45.69], [5.3, 1.3, 45.23], [2.32, 0.05, 44.41], [1.94, 1.86, 43.97], [3.47, 2.52, 43.57], [1.23, 1.54, 42.51], [4.37, 2.86, 41.89], [3.86, 0.74, 41.27], [4.06, 6.6, 40.21], [3.14, 0.42, 39.81], [2.77, 2.23, 39.37], [4.66, 0.99, 38.55], [4.28, 2.8, 38.11], [2.15, 0.04, 37.71], [3.57, 2.47, 36.65], [3.05, 0.38, 36.03], [1.32, 1.68, 35.41], [3.96, 0.7, 34.34], [0.61, 1.36, 33.94], [3.89, 6.59, 33.5], [2.08, 1.91, 32.6], [2.93, 0.23, 32.19], [4.46, 0.88, 31.77], [4.65, 6.68, 30.76], [5.15, 1.75, 30.25], [3.46, 2.69, 29.61], [1.13, 1.75, 28.55], [2.75, 1.98, 28.27], [3.44, 0.43, 28.08]], "largest_force_eV_per_A": 0.076}, "notes_on_the_results": {"warnings": ["The slab of SiO₂ carries a field, by which its levels are put 0.99 eV higher at the interface than in its middle. The values are less sure for that.", "Alone, the slab of SiO₂ has states deep in its gap, as a face that isn't fully reconstructed does. Its bare levels, the dipole and the work may therefore be far from a real surface's, and so may the line-up where the crystals hardly bond.", "The joined cell has rearranged, moving an atom of O in ZnV₂O₆ by 1.6 Å, and another search could end elsewhere.", "The crystals have begun to react or mix, and the values include that. These atoms have lost at least half of their shortest bonds to their own crystal, and are bonded to the other: 1 O of ZnV₂O₆ (from V to Si).", "Alone, the slab of SiO₂ has rearranged, moving an atom of O by 1.9 Å. Its bare levels are that slab's, and the work is measured against it.", "The method joins the film to the table's slab again only where under 0.5 J/m² of work is left, so this joined cell is the search's own, and may not be the lowest. A lower one would have a higher work, and could have another line-up and dipole.", "The comparison with measurements had each search's own bare slabs and joined cell, so it doesn't test a work that is found this way."]}, "run_times": ["structure search with the learned potential PET-MAD and D3 (126 atoms): 289 s on 16 vCPUs (Intel Xeon).", "r²SCAN+rVV10 potentials and edges of a bulk crystal in our DFT code, 2 runs (9 atoms): 8 s each on 16 vCPUs (AMD EPYC).", "HSE06 band edges of a bulk crystal in our DFT code, 2 runs (9 atoms): 9 to 16 s each on 16 vCPUs (AMD EPYC).", "r²SCAN+rVV10 relaxation of a slab in our DFT code, 3 runs (54 to 126 atoms): 46 to 434 s each on 16 vCPUs (AMD EPYC, Intel Xeon).", "r²SCAN+rVV10 single point of a slab in our DFT code, 3 runs (54 to 126 atoms): 34 to 186 s each on 16 vCPUs (AMD EPYC).", "r²SCAN+rVV10 single point of the table's slab in our DFT code (54 atoms): 44 s on 16 vCPUs (Intel Xeon).", "HSE06 band edges of SiO₂, at listed points and over the zone, in our DFT code (9 atoms): 8 s on 16 vCPUs (AMD EPYC).", "HSE06 band edges of ZnV₂O₆, at listed points and over the zone, in our DFT code (9 atoms): 15 s on 16 vCPUs (Intel Xeon)."]}